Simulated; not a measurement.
{"property": "how strain changes a point defect's energies", "host": "rutile SnO2", "formula": "SnO2", "defect": "In on a site of Sn paired with a vacancy of O", "symbol": "In_Sn–v_O", "method": "Plane-wave PAW DFT, in a supercell of 120 sites with one k-point away from Γ, Gaussian smearing of 0.01 eV and no symmetry, at 0 K and without vibrations, dispersion or spin–orbit coupling. Each charge starts from its own lowest site, structure and spin, which a search of many sites, rebonded shapes and random moves had found in r²SCAN and HSE06, without strain and with an older build. HSE06 relaxed the atoms to 0.005 eV/Å without strain, and to 0.01 at each strain of the series. DD-r²SCAN and r²SCAN each moved the atoms again, without strain. Each method has its own lattice and elastic constants, and its cutoff's middle is 510 eV in HSE06, 570 eV in DD-r²SCAN and 570 eV in r²SCAN. DD-r²SCAN is a dielectric-dependent global hybrid on r²SCAN, whose 24.3% of exact exchange is the inverse of r²SCAN's optical permittivity. G₀W₀ gives only the slope of the host's gap, on r²SCAN's orbitals and lattice and among 4×4×4 k-points, and warned that its gap or screening isn't converged. Each relaxed cell was searched for lower electronic states. A strained one starts from the unstrained structure and magnetic order, so another form may come lower under strain. Dipoles come from the stress less the perfect supercell's, averaged over the defect's own symmetry. Charged formation energies have Kumagai and Oba's correction, with r²SCAN's static permittivity and its slope in the strain. Their dipoles take the band edge's own slope, in place of the program's estimated offset.", "known_error": "Against measurements, and as a share of their mean size, HSE06 missed the volumes of 12 dopants in Si, Ge, GaAs and diamond by 20% on average, the pressure shifts of 16 levels in Si, Ge, GaAs and InP by 19%, and the traceless dipoles of 6 defects in Si and diamond by 26%, with every clear sign right. Most of those levels' shifts are largely the band's own. No other host was checked, and so no oxide or nitride.", "definitions": "Strain and stress are positive in tension. The conventional cell's a lies along x and its b in the plane of x and y, and tensors are listed as xx, yy, zz, yz, xz and xy. The elastic dipole is minus the formation energy's slope in the strain, with the atoms' chemical potentials fixed. The relaxation volume is that energy's slope in the pressure, where 1 Å³ is 6.24 meV/GPa. It's the crystal's change of volume at a fixed number of sites. An atom's listed neighbours are only its nearest, and may leave out bonds that are over about a tenth longer. So these volumes and the series leave out the new site that a vacancy's atom may take elsewhere, which its formation volume and enthalpy would include. A charged defect's values depend on where its electrons go, and have the Fermi level tied to the valence band's top unless they name the conduction band. Where a strain splits either edge, dipoles and slopes take its mean, while the series takes the highest valence state and the lowest conduction one. Under biaxial strain the crystal is a film on the named plane with a free face, and under uniaxial stress a bar along the named direction with free sides, both by linear elasticity. The values hold only for the printed form and its copies under the host's symmetry. Any form on an unlike site or along an unlike bond wasn't strained, though it can lie close in energy and have slopes of the other sign.", "notes": [], "host_crystal": {"space_group": "P4_2/mnm", "a_b_c_Å": {"HSE06": [4.755, 4.755, 3.188], "DD-r²SCAN": [4.721, 4.721, 3.172], "r²SCAN": [4.76, 4.76, 3.201]}, "volume_per_atom_Å3": {"HSE06": 12.01, "DD-r²SCAN": 11.78, "r²SCAN": 12.08}, "bulk_modulus_GPa": {"HSE06": 206, "DD-r²SCAN": 227, "r²SCAN": 203}, "elastic_constants_in_HSE06_GPa": {"C11": 259, "C12": 173, "C13": 155, "C33": 454, "C44": 101, "C66": 206}, "band_gap_eV": {"HSE06": 2.94, "DD-r²SCAN": 4.32, "r²SCAN": 1.78}, "gap_under_pressure_meV_per_GPa": {"HSE06": 55.0, "DD-r²SCAN": 53.7, "r²SCAN": 53.5, "G₀W₀": 69.0}, "dipole_to_add_per_unit_charge_for_the_conduction_band_in_HSE06_eV": [10.5, 10.5, 15.2, 0.0, 0.0, 0.0]}, "states": [{"charge": 1, "net_spin_μB": 0, "structure_in_HSE06": {"point_group_within_0.1_Å": "m", "in_words": "One In has 5 O at 2.04 to 2.12 Å, and lies 0.21 Å from a site of Sn, which in the perfect crystal has 6 neighbours at a mean 2.06 Å. A site of O, which in the perfect crystal has 3 neighbours at a mean 2.06 Å, is empty, with 1 In at 2.26 Å and 2 Sn at 2.32 Å from its middle.", "nearest_atoms_Å": ["In 0.52 -0.52 -0.85", "O 1.39 -1.39 -2.49", "O 1.29 -1.29 0.93", "O -1.10 -1.84 -0.71", "O 1.82 1.11 -0.71", "O -0.52 0.52 -2.38", "Sn -2.16 2.16 0.85", "Sn 0.56 -0.56 2.61"]}, "Bader_charges_and_volumes_in_HSE06": "In +1.99 e and 13.2 Å³; the perfect host's O -1.32 e and 13.1 Å³; the perfect host's Sn +2.64 e and 9.8 Å³", "elastic_dipole_eV": {"HSE06": [4.7, 4.7, 8.6, -0.8, 0.8, -6.8], "DD-r²SCAN": [4.8, 4.8, 9.0, -0.9, 0.9, -6.8], "r²SCAN": [4.2, 4.2, 8.1, -0.8, 0.8, -6.0]}, "relaxation_volume_Å3": {"HSE06": 4.2, "DD-r²SCAN": 3.9, "r²SCAN": 3.9}, "relaxation_volume_with_the_Fermi_level_at_the_conduction_band_Å3": {"HSE06": 13.0, "DD-r²SCAN": 12.5, "r²SCAN": 12.4}, "slopes_of_the_formation_energy": {"meV_per_%_of_biaxial_strain": {"(0 0 1)": {"HSE06": -36, "DD-r²SCAN": -33, "r²SCAN": -28}}, "meV_per_%_of_strain_under_uniaxial_stress": {"[1 0 0]": {"HSE06": -7, "DD-r²SCAN": -7, "r²SCAN": -6}}}}], "agreement_of_the_methods": "Each of the defect's volumes and slopes has 3 methods. Of the 3 that aren't close to zero, they agree on every sign, and their range is a median 7% of the largest size.", "series_in_HSE06": {"hydrostatic_pressure": {"volume_change_%": [-1.5, 0.0, 1.5], "pressure_GPa": [3.22, 0.0, -2.96], "band_gap_eV": [3.117, 2.944, 2.778], "charge_+1": {"change_in_formation_energy_meV": [75, 0, -85], "the_same_at_the_conduction_band_meV": [247, 0, -251], "mean_distance_from_In_to_its_5_nearest_O_Å": [2.078, 2.088, 2.098], "mean_distance_from_an_empty_site_of_O_to_its_neighbours_Å": [2.279, 2.3, 2.32]}}, "biaxial_strain_on_(0 0 1)": {"strain_%": [-2.0, -1.0, 0.0, 1.0, 2.0], "stress_GPa": [-6.99, -3.38, 0.0, 3.14, 6.02], "volume_change_per_unit_strain": 1.32, "band_gap_eV": [3.184, 3.058, 2.944, 2.844, 2.76], "rise_of_the_valence_top_beyond_its_mean_slope_meV": [-8, -2, 0, -2, -9], "charge_+1": {"change_in_formation_energy_meV": [34, 27, 0, -45, -107], "the_same_at_the_conduction_band_meV": [274, 140, 0, -145, -291], "mean_distance_from_In_to_its_5_nearest_O_Å": [2.072, 2.08, 2.088, 2.096, 2.104], "mean_distance_from_an_empty_site_of_O_to_its_neighbours_Å": [2.268, 2.284, 2.3, 2.316, 2.332]}}, "uniaxial_stress_along_[1 0 0]": {"strain_%": [-1.0, 0.0, 1.0], "stress_GPa": [-1.34, 0.0, 1.36], "volume_change_per_unit_strain": 0.27, "band_gap_eV": [2.968, 2.944, 2.923], "charge_+1": {"change_in_formation_energy_meV": [0, 0, -11], "the_same_at_the_conduction_band_meV": [24, 0, -32], "mean_distance_from_In_to_its_5_nearest_O_Å": [2.086, 2.088, 2.09], "mean_distance_from_an_empty_site_of_O_to_its_neighbours_Å": [2.297, 2.3, 2.303]}}}, "run_times": ["HSE06 relaxation and search for lower states of the perfect supercell, in the DFT code (120 atoms): 27 s on one H200.", "HSE06 relaxation and search for lower states, in the DFT code (119 atoms): 28 s on one H100.", "HSE06 relaxations and searches for lower states under strain of the perfect supercell, in the DFT code, 2 runs (120 atoms): 42 to 43 s each on one H200.", "HSE06 relaxations and searches for lower states under strain of the perfect supercell, in the DFT code (120 atoms): 67 s on one H100.", "HSE06 relaxations and searches for lower states under strain, in the DFT code (119 atoms): 135 s on one H100.", "DD-r²SCAN relaxation and search for lower states of the perfect supercell, in the DFT code (120 atoms): 31 s on one H200.", "DD-r²SCAN relaxation and search for lower states, in the DFT code (119 atoms): 35 s on one H100.", "r²SCAN relaxation and search for lower states of the perfect supercell, in the DFT code (120 atoms): 69 s on 8 vCPUs (AMD EPYC).", "r²SCAN relaxation and search for lower states, in the DFT code (119 atoms): 135 s on 8 vCPUs (Intel Xeon)."]}